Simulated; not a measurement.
{"formula": "Sr3PoO6", "space_group": "P2_1/c", "property": "orbital make-up of the electronic states", "method": {"name": "r²SCAN, with Löwdin's projections of the states", "program": "our DFT code", "known_error": "In our tests on 61 crystals, our DFT code and VASP agreed within 0.05 eV on a centre and 1 point on a share nine times in ten, but another choice of orbitals often changes a share by 10 to 60% of itself, and typically moves a centre by 0.1 eV, or by 0.3 for an early metal's d and 0.7 for a metal's p."}, "notes": ["Our DFT code projects the states on free atoms' orbitals, made orthogonal by Löwdin's method, and our own script averages over energy, so counts and shares are approximate.", "A shell's centre is the mean energy of the middle 80% of its filled states, over all its element's atoms, and its marks are the means around their 10% and 90% points. Its count includes its share of the bonds, so a formally empty shell has one too.", "What a shell has below the lowest energy that is counted, as in the 2s bands of N, O and F, is left out, so its count can be short.", "Energies are from the valence-band top, and states are counted down to −12 eV. A shell may have gaps between its marks, so its centre is a mean and needn't be a level. Weight in a distant band can pull a mark far out, and the centre too.", "The shares of the highest filled and the lowest empty state are means over any states that are degenerate with them. Those within 0.3 eV can differ, since a flatter band nearby can outweigh that state.", "The rest of the states lies in shells that aren't named, such as most elements' outer s, or in no orbital, as between the atoms. At the lowest empty state it is so large that the named shells are a poor description. Most metals' empty p shells aren't projected on, so their neighbours' counts and shares take in part of that weight.", "The empty d shell of Sr is projected on for the shares, and not for the counts.", "The d shell of Sr is wide enough to take in part of the neighbours' states, so its weight in the filled states can be too high.", "These states are calculated without spin–orbit coupling, which would split Po 6p.", "The remaining notes are on the crystal's structure and ground state.", "Nearly all the compounds of Po from which the hull is built are copies of like elements' compounds, so a missing competing phase is likelier than usual."], "caution": "The crystal's structure or ground state is in some doubt; see the notes after the results.", "values": {"filled_shells": {"Po 6p": {"electrons_per_atom": 1.3, "centre_eV": -4.0, "lower_mark_eV": -4.2, "upper_mark_eV": -3.8}, "O 2p": {"electrons_per_atom": 5.2, "centre_eV": -1.34, "lower_mark_eV": -3.7, "upper_mark_eV": -0.3}}, "shares_within_0.3_eV_of_the_valence_band_top_percent": {"O 2p": 95, "Sr 4d": 3, "the rest": 2}, "shares_within_0.3_eV_of_the_conduction_band_bottom_percent": {"O 2p": 57, "Sr 4d": 9, "the rest": 34}, "shares_of_the_highest_filled_state_percent": {"O 2p": 97, "Sr 4d": 1, "the rest": 2}, "shares_of_the_lowest_empty_state_percent": {"O 2p": 52, "the rest": 48}}, "structure": {"cell": {"a": 5.957, "b": 6.194, "c": 10.427, "beta": 124.99}, "sites": [["Sr", "2a", 0, 0, 0], ["Sr", "4e", 0.2607, 0.0509, 0.746], ["Po", "2d", 0.5, 0, 0.5], ["O", "4e", 0.166, 0.0531, 0.2754], ["O", "4e", 0.2695, 0.6798, 0.0482], ["O", "4e", 0.3956, 0.2282, 0.0682]], "relaxed_in": "r²SCAN", "starting_structure": "a guess, made by putting other elements into another crystal's structure, with its cell estimated from like compounds, by learned potentials and a fit to DFT's volumes"}, "ground_state": {"method": "r²SCAN", "program": "our DFT code", "energy_above_hull_meV_per_atom": 0, "magnetic_order": "none"}, "notes_on_the_results": {"notes": ["The remaining notes are on the crystal's structure and ground state.", "Spin–orbit coupling narrows the gap in r²SCAN little, if at all. In our tests on such compounds of Pb, Bi or Po, that gap was typically 20 to 30% narrower than HSE06's, which may itself be too wide."]}, "run_times": {"this_property": ["Our DFT code, r²SCAN single point with density of states, 2 runs (20 atoms, 60 k-points, 630-point k-mesh for the density of states): 50 to 70 s each on 16 vCPUs (Intel Xeon).", "Of these, the runs added for the analysis of the shells (methods run: r²SCAN) used 19 vCPU-minutes.", "Of these, the runs added for the analysis of the band edges (methods run: r²SCAN) used 13 vCPU-minutes.", "A calculation may also rest on runs that weren't added for it."]}}